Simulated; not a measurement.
{"material": "amorphous Si₆₇La₁₄Sr₁₄Sc₅ oxynitride with 22% N", "family": "silicate, aluminate and oxynitride glasses", "design": {"Al": 0, "Mg": 0, "Sr": 14, "La": 14, "Y": 0, "Sc": 5, "Ta": 0, "Ti": 0, "nitrogen": 22}, "nominal_atomic_percent": {"Si": 25.87, "La": 5.41, "Sr": 5.41, "Sc": 1.93, "O": 47.88, "N": 13.51}, "method": "One small cell of this glass, which a learned potential quenched from the melt. r²SCAN in the DFT code relaxed the atoms without spin, in a cell whose volume the potential had set, and HSE06 was run on the result. A gap lies between a cell's highest filled and lowest empty levels at Γ, so tail and defect states count. The formation energy is from the elements' crystals and O₂ and N₂ molecules, with no correction. The quench is many orders of magnitude faster than any real melt's, and the glass has no hydrogen or pores, so a deposited film may be denser or lighter. This composition may crystallise, unmix or lose nitrogen when it is really melted.", "check_against_measurements": "None of these values has been checked against measurements.", "atoms_in_the_cell": {"La": 4, "N": 11, "O": 38, "Sc": 1, "Si": 21, "Sr": 5}, "shows_crystalline_order": false, "formation_energy_ev_per_atom": -2.655, "r2scan_gap_ev": 3.386, "hse06_gap_ev": 4.461, "relaxation": {"converged": true, "steps": 7, "energy_change_ev": -0.121, "largest_force_left_ev_per_angstrom": 0.052}, "structure_from_the_learned_potential": {"cubic_cell_side_angstrom": 10.412, "positions_angstrom": {"La": [[0.608, 8.475, 8.09], [0.421, 10.289, 1.312], [9.016, 7.839, 4.13], [3.124, 2.417, 2.685]], "N": [[3.863, 4.269, 7.074], [1.339, 7.75, 5.648], [2.731, 9.229, 7.416], [3.876, 8.883, 4.615], [0.384, 5.979, 3.446], [9.858, 4.856, 1.014], [2.077, 4.426, 1.507], [9.557, 2.683, 6.132], [6.289, 10.178, 5.262], [7.688, 1.75, 4.458], [2.241, 9.089, 10.05]], "O": [[10.404, 1.479, 3.908], [1.654, 2.84, 7.145], [3.901, 6.756, 10.324], [2.833, 3.07, 4.743], [1.038, 3.408, 9.506], [2.8, 6.115, 3.689], [0.126, 9.411, 3.539], [2.397, 0.009, 2.551], [4.711, 2.55, 0.268], [8.155, 5.843, 9.462], [4.869, 0.351, 2.834], [9.323, 7.553, 0.832], [2.511, 1.146, 9.025], [3.949, 8.403, 1.889], [8.179, 3.192, 9.034], [7.849, 0.858, 7.206], [5.96, 2.483, 6.54], [6.361, 7.514, 4.374], [0.677, 2.151, 1.278], [6.095, 4.67, 8.308], [1.731, 7.165, 1.408], [10.397, 1.138, 8.294], [8.159, 6.033, 2.916], [8.09, 9.397, 2.347], [5.633, 7.671, 6.548], [9.923, 10.287, 6.051], [6.699, 7.957, 0.606], [5.159, 3.744, 2.567], [0.183, 6.457, 9.15], [6.542, 4.404, 0.49], [8.627, 9.797, 10.193], [9.301, 3.711, 3.468], [1.919, 0.073, 5.213], [1.495, 5.064, 5.885], [4.773, 10.015, 9.109], [6.944, 1.884, 1.517], [6.145, 5.07, 5.724], [8.201, 6.714, 6.183]], "Sc": [[6.843, 0.529, 3.078]], "Si": [[9.425, 1.251, 6.937], [9.45, 5.11, 2.719], [7.292, 4.43, 9.437], [2.541, 9.027, 5.749], [8.083, 8.694, 0.843], [5.467, 4.037, 6.849], [9.197, 2.485, 4.512], [5.461, 8.759, 5.238], [3.737, 9.609, 2.995], [0.422, 0.112, 4.661], [6.659, 6.593, 5.771], [2.576, 3.782, 6.149], [6.868, 1.238, 5.857], [3.182, 10.001, 8.876], [1.794, 5.847, 2.371], [9.534, 6.181, 10.355], [1.322, 2.098, 8.513], [2.974, 7.896, 0.609], [1.532, 6.297, 4.792], [0.737, 3.68, 0.751], [5.865, 3.074, 1.284]], "Sr": [[5.696, 6.278, 2.206], [9.767, 4.735, 7.37], [5.605, 7.733, 8.964], [6.776, 1.031, 9.507], [3.592, 4.424, 9.594]]}}, "structure_relaxed_by_dft": {"cubic_cell_side_angstrom": 10.412, "positions_angstrom": {"La": [[0.626, 8.444, 8.084], [0.404, 10.309, 1.34], [8.992, 7.861, 4.109], [3.158, 2.413, 2.696]], "N": [[3.879, 4.272, 7.054], [1.363, 7.741, 5.649], [2.746, 9.223, 7.428], [3.872, 8.876, 4.604], [0.371, 5.979, 3.461], [9.869, 4.847, 1.023], [2.1, 4.428, 1.512], [9.55, 2.695, 6.125], [6.281, 10.171, 5.302], [7.68, 1.739, 4.45], [2.186, 9.098, 10.067]], "O": [[10.407, 1.484, 3.903], [1.666, 2.834, 7.157], [3.865, 6.775, 10.299], [2.813, 3.058, 4.751], [1.059, 3.413, 9.519], [2.795, 6.099, 3.7], [0.121, 9.413, 3.558], [2.396, 0.007, 2.549], [4.758, 2.574, 0.233], [8.181, 5.84, 9.442], [4.881, 0.332, 2.81], [9.328, 7.548, 0.793], [2.493, 1.14, 9.052], [3.943, 8.412, 1.866], [8.177, 3.201, 9.027], [7.852, 0.853, 7.212], [5.991, 2.489, 6.552], [6.36, 7.529, 4.371], [0.681, 2.153, 1.274], [6.107, 4.673, 8.311], [1.727, 7.17, 1.439], [10.384, 1.161, 8.292], [8.145, 6.039, 2.898], [8.097, 9.388, 2.319], [5.624, 7.671, 6.562], [9.91, 10.309, 6.037], [6.69, 7.898, 0.628], [5.187, 3.733, 2.567], [0.223, 6.397, 9.155], [6.57, 4.431, 0.495], [8.566, 9.776, 10.174], [9.286, 3.717, 3.476], [1.925, 0.064, 5.228], [1.493, 5.055, 5.899], [4.746, 9.999, 9.16], [6.963, 1.897, 1.487], [6.179, 5.074, 5.736], [8.208, 6.735, 6.163]], "Sc": [[6.853, 0.554, 3.014]], "Si": [[9.419, 1.263, 6.934], [9.443, 5.11, 2.72], [7.303, 4.436, 9.441], [2.548, 9.027, 5.749], [8.063, 8.661, 0.82], [5.488, 4.035, 6.846], [9.19, 2.481, 4.505], [5.457, 8.765, 5.247], [3.737, 9.612, 2.977], [0.433, 0.129, 4.669], [6.654, 6.606, 5.775], [2.58, 3.77, 6.153], [6.877, 1.234, 5.859], [3.163, 10.001, 8.905], [1.783, 5.843, 2.386], [9.556, 6.165, 10.346], [1.318, 2.097, 8.52], [2.946, 7.898, 0.614], [1.546, 6.286, 4.809], [0.762, 3.68, 0.76], [5.882, 3.094, 1.269]], "Sr": [[5.676, 6.251, 2.239], [9.707, 4.741, 7.346], [5.598, 7.747, 8.983], [6.736, 1.067, 9.482], [3.586, 4.428, 9.579]]}}, "run_times": ["a learned potential's quench at 7 K/ps in LAMMPS, 4 melts to a run, 4 runs (399 to 401 atoms): 3,653 to 4,349 s each on 4 vCPUs (AMD EPYC).", "a learned potential's quench of 6 small cells in LAMMPS (80 atoms): 192 s on 4 vCPUs (AMD EPYC).", "r²SCAN relaxation, 6 runs (78 to 83 atoms): 40 to 117 s each on 16 vCPUs (Intel Xeon).", "r²SCAN single point, 6 runs (78 to 83 atoms): 7 to 28 s each on 16 vCPUs (Intel Xeon).", "HSE06 single point, 6 runs (78 to 83 atoms): 16 to 42 s each on 16 vCPUs (AMD EPYC, Intel Xeon)."]}